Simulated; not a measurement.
{"film": "amorphous In–Sc oxide (In:Sc = 5:1)", "defect": "an oxygen vacancy", "series": "Oxygen vacancies in amorphous In–Sc oxide (In:Sc = 5:1), from site to site", "method": "Plane-wave PAW DFT in our DFT code, at the one k-point (¼, ¼, ¼) and at the film's own fixed lattice. r²SCAN found the structures, with the middle of a smooth cutoff at 330 eV in the searches and then at 540 eV. HSE06, DD-PBE0 and HISS are single points at those structures, at 510 eV. DD-PBE0 has 1/ε∞ = 0.246 of exact exchange, by the film's calculated ε∞, and HISS is a double range-separated hybrid. An even number of electrons was relaxed without spin, and then tested for a lower magnetic state in r²SCAN, but in the hybrids only at saddles with a narrow gap. \"HSE06, relaxed\" is no single point, but has each structure converged again in HSE06. At each charge DFT relaxed starting structures about the site, and for a full shell that stayed there a learned potential proposed more. The lowest form at the site was taken, which needn't be the lowest in the cell. Where hops were searched, it then settled, step by step, into any lower minimum that it reaches with its electrons kept, either over less than 0.2 eV or, if that minimum is no hop away, by a way no higher than its lowest hop. Values are for the settled form unless they say otherwise. A vacancy lies at that O site of the perfect film which is left over when all O are matched to those by the least movement, so it can move while trapped electrons stay on some of the same metals. An ionised one often settles at another site, and its main level then includes that move. Annealing, which wasn't done, would let an ionised one find lower sites and the glass close up further about it, and so raise its levels. Where no other start held two electrons, some moved metals or an O by 1 to 3 Å to make room for them, and how fast such a form arises is unknown. A hop moves an O or H by over 1.5 Å to another site, or changes what an H is bonded to. It keeps any trapped electrons at every minimum and saddle on its way, and in r²SCAN has a barrier back of at least 0.15 eV. Its barrier is r²SCAN's highest saddle over the start, with no zero-point energy or correction for images. Where it has several, those within 0.1 eV of that one were tested too, and some lower ones, as where its prefactor is large. Its rate adds the waiting time over any of them that lengthens the wait by a quarter or more in some method. An untested one may still be the slowest. A rate is along that one way, and counts no time in any minimum but the start. A hop's end may fall further. A single hop may be undone, so these aren't the activation energies of diffusion. Climbing-image nudged elastic bands (NEBs) ran towards the likeliest neighbouring minima. A saddle was sought at each hump, and any that converged was relaxed down both sides, until saddles, or NEBs with no hump, joined the two ends, or a few rounds had run. The lowest hops found are given, with each sort of end in turn. Rates are from harmonic transition-state theory with quantum modes and no thermal expansion, times Skodje and Truhlar's tunnelling factor for a parabolic barrier. A prefactor is one saddle's rate divided by exp(−barrier/kT), so it includes the zero-point energy, which the barrier leaves out. Every method's rate has r²SCAN's prefactor, in which any other mode within 15 cm⁻¹ of zero counts as 15. The modes are the whole cell's, at the lower cutoff. Structures and charges are r²SCAN's. A metal counts as bonded to O and to H within 2.65 and 2.45 Å for In and 2.7 and 2.5 Å for Sc. A bond to O is broken or made if it passes that by 0.15 Å on both sides. Coordinates are in Å from the O, the vacant site, the H or the middle of two H.", "film's_making": "The film is modelled by 6 cubic and periodic cells of 150 atoms, with no surface and no hydrogen of their own. They're fully oxidised (In at +3, Sc at +3), so no cation dopes them, and they have no carriers. A learned potential cooled each from a melt, at 30 K/ps from 1,900 to 700 K, at no pressure. Its cations began mixed at random, and cells so small can't show whether they would separate. 2 more of this film's cells were dropped for beginning to crystallise. r²SCAN relaxed the cells to zero pressure, though a cube keeps a shear stress, mostly of 1 to 2 GPa, and aged them: it put a vacancy (neutral, and +2) or a proton at each O, or a hydride beside each metal atom, relaxed, undid that and relaxed again, and kept forms that were over 0.04 eV lower with no O–O or metal–metal bond. A wider search can still find lower ones. A sputtered or ALD film isn't made so, and its structure may differ.", "known_errors": "A random sample of defects was repeated, across some tens of amorphous oxides of In or Sn with various other cations. At the same structures, 55 r²SCAN barriers differed in VASP by 0.04 eV (root mean square; 5% of their mean). Against the RPA at the same structures, 227 barriers differed by 14% of their mean in r²SCAN, 8% in HSE06, 7% in DD-PBE0 and 18% in HISS (root mean squares). On average r²SCAN's were 7% lower, and HISS's 7% higher. The following tests are of the same methods in amorphous In–Ga–Zn oxides, and not in this film. At 34 sites r²SCAN's search was repeated with twice the effort and another seed. Of their 50 lowest barriers, 37 stayed within 0.05 eV. The rest moved by a median of 24%, and three several-fold, mostly as the defect began in another form. At the full cutoff and with opposite finite differences, 12 hops' r²SCAN prefactors moved by 0.08 of a decade (root mean square; 20%), but the harmonic approximation itself wasn't tested. Converged again in cells eight times as large, in r²SCAN at the lower cutoff, 61 barriers moved by 0.10 eV (root mean square; 12% of their mean), and most where the defect rearranges the film widely. Nine more had saddles whose filled level lay over r²SCAN's conduction edge or within 0.3 eV of it, and at least four of those ionised. Even with their electrons kept at the defect, the nine fell by 25% on average (17% in HSE06 at those structures), and two by over 75%. ", "lab_check": "Nothing that this method gives for defects in this film has been checked against measurements. Against six measured amorphous oxides with Sn or Mg, HSE06's gaps were on average 31% too narrow, and HISS's and DD-PBE0's 12 and 15% off (root mean squares). What follows is of the same method in oxides of In, Ga and Zn alone. We found no measured barrier or rate that is known to be this defect's, so these values are unchecked. Models of films' anneals and transistors' drift that were built on like calculations have missed their tests against measurements.", "cell": {"atoms": "In50 Sc10 O90", "side_Å": 12.56, "film's_density_g/cm³": 6.45}, "site": "cell 5, site 134 (In2Sc), an O that was chosen at random, apart from its cell's others", "charges": [{"charge": "+2", "start": {"vacant_O_site_in_the_perfect_film,_which_isn't_the_chosen_one": {"its_metals_(and_how_many_O_each_has)": "In at 2.10 Å (6 O), In at 2.18 Å (6 O), In at 2.49 Å (7 O), In at 2.51 Å (6 O), In at 2.52 Å (7 O)", "Bader_charge_e": -1.29, "electron's_potential_energy_over_the_mean_at_O_eV": 0.38}}, "search": "10 relaxations at neighbouring places, 19 NEBs and 12 saddles", "hops": [{"hop": "the vacancy moves", "saddles_on_the_way": 1, "film's_change": {"furthest_move": "O by 2.58 Å", "move_over_0.5_Å": "3 O and 1 In", "bonds_broken": "2 In–O", "bonds_made": "4 In–O and 1 Sc–O"}, "saddle": {"its_unstable_mode_moves_most": "O", "moving_O's_metals": "In at 2.18 Å (6 O), In at 2.18 Å (6 O), In at 2.24 Å (6 O)", "atoms_within_3.5_Å_of_the_moving_O_xyz": "O 0.00 0.00 0.00; In 0.89 1.98 0.13; In -1.84 0.50 1.06; In 1.19 -0.28 -1.87; O -1.18 2.38 0.37; O 2.63 0.48 -0.21; O 1.30 -2.21 -0.98; In 2.14 -1.67 0.80; O 0.93 1.92 -2.15; O -3.02 -0.48 -0.53; O -1.92 -1.42 2.03; In -1.96 -0.69 -2.35; O 1.70 2.01 2.15; O -0.18 -0.52 -3.45", "imaginary_wavenumber_cm⁻¹": 84}, "end": {"metals_about_the_emptied_site": "In4"}, "end_over_the_start_eV": {"r²SCAN": 0.94, "HSE06": 1.01, "DD-PBE0": 1.01, "HISS": 1.07, "HSE06, relaxed": 1.02}, "barrier_eV": {"r²SCAN": 1.44, "HSE06": 1.59, "DD-PBE0": 1.59, "HISS": 1.73, "HSE06, relaxed": 1.6}, "barrier's_range_across_methods": {"eV": 0.29, "percent_of_their_mean": 18}, "repeats": [{"method": "Exact exchange with RPA correlation in our DFT code, on r²SCAN's orbitals, with a screening cutoff of 200 eV and at the same k-point and structures. The program warns of so coarse a mesh, but in one InGaZnO₄ cell a 2×2×2 one moved a level and two barriers by under 0.01 eV (about 1% of a barrier).", "barrier_eV": 1.51}], "zero-point_change_eV": -0.06, "rates": {"100 °C": {"prefactor_THz": 130.0, "log10_of_the_rate_per_second": {"r²SCAN": -5.3, "HSE06": -7.4, "DD-PBE0": -7.3, "HISS": -9.2, "HSE06, relaxed": -7.5}, "range_in_decades": 3.9}, "250 °C": {"prefactor_THz": 110.0, "log10_of_the_rate_per_second": {"r²SCAN": 0.2, "HSE06": -1.3, "DD-PBE0": -1.2, "HISS": -2.6, "HSE06, relaxed": -1.3}, "range_in_decades": 2.8}, "400 °C": {"prefactor_THz": 100.0, "log10_of_the_rate_per_second": {"r²SCAN": 3.3, "HSE06": 2.1, "DD-PBE0": 2.1, "HISS": 1.1, "HSE06, relaxed": 2.1}, "range_in_decades": 2.2}}}, {"hop": "the vacancy moves", "saddles_on_the_way": 1, "film's_change": {"furthest_move": "O by 2.62 Å", "move_over_0.5_Å": "9 O and 1 In", "bonds_broken": "5 In–O", "bonds_made": "4 In–O and 1 Sc–O"}, "saddle": {"its_unstable_mode_moves_most": "O", "moving_O's_metals": "In at 2.09 Å (5 O), In at 2.16 Å (5 O), In at 2.28 Å (6 O)", "atoms_within_3.5_Å_of_the_moving_O_xyz": "O 0.00 0.00 0.00; In 0.34 -1.07 -1.76; In -1.33 1.67 0.29; In 0.90 -1.56 1.40; O 2.18 -1.58 -0.37; O 1.97 0.15 1.97; In 1.99 1.83 0.72; O 0.20 2.75 1.05; O -2.81 0.70 -0.69; O -1.75 -1.08 -2.20; O -0.68 -1.46 2.82; In -3.04 -1.37 -0.16; O 1.31 0.05 -3.17", "imaginary_wavenumber_cm⁻¹": 70}, "end": {"metals_about_the_emptied_site": "In4"}, "end_over_the_start_eV": {"r²SCAN": 1.1, "HSE06": 1.18, "DD-PBE0": 1.18, "HISS": 1.23, "HSE06, relaxed": 1.19}, "barrier_eV": {"r²SCAN": 1.7, "HSE06": 1.61, "DD-PBE0": 1.61, "HISS": 1.54, "HSE06, relaxed": 1.62}, "barrier's_range_across_methods": {"eV": 0.15, "percent_of_their_mean": 9}, "zero-point_change_eV": 0.02, "rates": {"100 °C": {"prefactor_THz": 3.5, "log10_of_the_rate_per_second": {"r²SCAN": -10.4, "HSE06": -9.2, "DD-PBE0": -9.2, "HISS": -8.3, "HSE06, relaxed": -9.3}, "range_in_decades": 2.1}, "250 °C": {"prefactor_THz": 4.2, "log10_of_the_rate_per_second": {"r²SCAN": -3.7, "HSE06": -2.9, "DD-PBE0": -2.9, "HISS": -2.3, "HSE06, relaxed": -3.0}, "range_in_decades": 1.5}, "400 °C": {"prefactor_THz": 4.6, "log10_of_the_rate_per_second": {"r²SCAN": 0.0, "HSE06": 0.6, "DD-PBE0": 0.6, "HISS": 1.1, "HSE06, relaxed": 0.5}, "range_in_decades": 1.1}}}, {"hop": "the vacancy moves", "saddles_on_the_way": 1, "film's_change": {"furthest_move": "O by 2.32 Å", "move_over_0.5_Å": "6 O", "bonds_broken": "3 In–O", "bonds_made": "4 In–O"}, "saddle": {"its_unstable_mode_moves_most": "O", "moving_O's_metals": "In at 1.99 Å (5 O), In at 2.00 Å (5 O)", "atoms_within_3.5_Å_of_the_moving_O_xyz": "O 0.00 0.00 0.00; In -0.52 -1.89 -0.33; In 0.65 1.51 -1.15; O 2.55 0.95 -0.30; O -1.49 -1.68 1.57; O 0.36 1.28 2.52; In 2.59 -1.19 -0.23; O 1.31 -1.87 -1.77; O -0.81 2.79 -0.10; O -3.14 -0.17 -0.15; In -2.60 1.73 -0.43; In -0.39 -0.62 3.11; In 2.39 1.07 2.14; O 0.74 0.97 -3.27", "imaginary_wavenumber_cm⁻¹": 144}, "end": {"metals_about_the_emptied_site": "In4"}, "end_over_the_start_eV": {"r²SCAN": 1.56, "HSE06": 1.52, "DD-PBE0": 1.53, "HISS": 1.56, "HSE06, relaxed": 1.51}, "barrier_eV": {"r²SCAN": 1.79, "HSE06": 1.77, "DD-PBE0": 1.77, "HISS": 1.8, "HSE06, relaxed": 1.77}, "barrier's_range_across_methods": {"eV": 0.03, "percent_of_their_mean": 2}, "zero-point_change_eV": 0.0, "rates": {"100 °C": {"prefactor_THz": 21.0, "log10_of_the_rate_per_second": {"r²SCAN": -10.9, "HSE06": -10.5, "DD-PBE0": -10.6, "HISS": -11.0, "HSE06, relaxed": -10.6}, "range_in_decades": 0.5}, "250 °C": {"prefactor_THz": 22.0, "log10_of_the_rate_per_second": {"r²SCAN": -3.9, "HSE06": -3.7, "DD-PBE0": -3.7, "HISS": -4.0, "HSE06, relaxed": -3.7}, "range_in_decades": 0.3}, "400 °C": {"prefactor_THz": 23.0, "log10_of_the_rate_per_second": {"r²SCAN": 0.0, "HSE06": 0.1, "DD-PBE0": 0.1, "HISS": -0.1, "HSE06, relaxed": 0.1}, "range_in_decades": 0.3}}}]}, {"charge": "0", "start": {"vacant_O_site_in_the_perfect_film": {"its_metals_(and_how_many_O_each_has)": "Sc at 1.98 Å (5 O), In at 2.10 Å (6 O), In at 2.18 Å (6 O)", "Bader_charge_e": -1.31, "electron's_potential_energy_over_the_mean_at_O_eV": -0.02}, "trapped_electrons": {"of_the_highest_filled_level": "In with 5 O has 29% (and gains 0.98 e), Sc with 4 O has 11% (and gains 0.08 e), In with 5 O has 6% (and gains 0.20 e)", "closest_of_those_metals": "In–Sc at 3.19 Å, against 3.38 in the perfect film"}}, "search": "14 relaxations at neighbouring places, 15 NEBs and 13 saddles", "ionising": "It can give electrons to the conduction band. In r²SCAN the lowest such way found has its top 0.68 eV over the start. That is only an upper bound, and has no rate, since the band lies well over its true edge at this k-point. That way is lower than any hop that was found at this charge, so in r²SCAN it would probably ionise first.", "hops": [{"hop": "the vacancy moves", "saddles_on_the_way": 1, "film's_change": {"furthest_move": "O by 3.42 Å", "move_over_0.5_Å": "2 O and 1 In", "bonds_broken": "3 In–O and 1 Sc–O", "bonds_made": "2 In–O and 1 Sc–O"}, "saddle": {"its_unstable_mode_moves_most": "O", "moving_O's_metals": "In at 2.03 Å (5 O), In at 2.31 Å (6 O), In at 2.36 Å (6 O)", "atoms_within_3.5_Å_of_the_moving_O_xyz": "O 0.00 0.00 0.00; In -1.06 -1.71 -0.28; In -0.74 2.10 -0.65; In 1.84 0.53 -1.38; O 1.51 2.07 0.14; O -0.10 1.12 -2.44; In 1.02 1.97 2.14; O -1.13 2.56 1.52; O -1.41 -2.31 1.79; O -0.90 -1.97 -2.49; O 0.08 0.53 3.28; Sc 2.69 -2.12 0.48", "imaginary_wavenumber_cm⁻¹": 189}, "end": {"trapped_electrons": {"of_the_highest_filled_level": "In with 4 O has 21% (and gains 0.65 e), In with 4 O has 15% (and gains 0.44 e)", "closest_of_those_metals": "In–In at 3.05 Å, against 3.63 in the perfect film"}, "metals_about_the_emptied_site": "In4"}, "end_over_the_start_eV": {"r²SCAN": -1.01, "HSE06": -1.03, "DD-PBE0": -1.03, "HISS": -1.03, "HSE06, relaxed": -1.01}, "barrier_eV": {"r²SCAN": 1.79, "HSE06": 1.97, "DD-PBE0": 2.03, "HSE06, relaxed": 1.97}, "barrier's_range_across_methods": {"eV": 0.24, "percent_of_their_mean": 13}, "zero-point_change_eV": -0.05, "rates": {"100 °C": {"prefactor_THz": 150.0, "log10_of_the_rate_per_second": {"DD-PBE0": -13.3}}, "250 °C": {"prefactor_THz": 130.0, "log10_of_the_rate_per_second": {"DD-PBE0": -5.5}}, "400 °C": {"prefactor_THz": 130.0, "log10_of_the_rate_per_second": {"DD-PBE0": -1.1}}}, "notes": ["At the saddle, in HISS, the electrons lie in the conduction band, so there is no value.", "At the saddle, in r²SCAN, HSE06 and relaxed HSE06, the highest filled level lies over the conduction edge or within 0.3 eV of it, so in a larger cell the band may take its electrons.", "At the saddle, in HISS, two electrons are unpaired, though the structure was found without spin.", "At the saddle, the program warns of gap_may_close in HSE06, DD-PBE0, HISS and relaxed HSE06."]}], "notes": ["The search went on past any minimum in which its electrons stayed on the same two metals, or in the same lone pair of a Sn, Sb or Ge, and counted that as its own site."]}], "note_on_the_runs": "A run of rough relaxations has up to four, with the time of all and the steps of the longest.", "run_times": ["rough r²SCAN relaxations of a search, in our DFT code, 7 runs (149 atoms): 149 to 593 s each on 4 vCPUs (AMD EPYC, Intel Xeon).", "rough r²SCAN bands, with their saddles and descents, in our DFT code, 34 runs (149 atoms): 129 to 3,164 s each on 4 vCPUs (AMD EPYC, Intel Xeon).", "r²SCAN saddle search and single point, in our DFT code, 6 runs (149 atoms): 207 to 1,033 s each on 8 vCPUs (AMD EPYC, Intel Xeon).", "single points in HSE06, DD-PBE0, HISS, with the search for lower states, in our DFT code, 6 runs (149 atoms): 647 to 1,239 s each on 16 vCPUs (AMD EPYC, Intel Xeon).", "HSE06 saddle search and single point, in our DFT code, 3 runs (149 atoms): 769 to 820 s each on 16 vCPUs (AMD EPYC, Intel Xeon).", "r²SCAN relaxation and single point, in our DFT code, 4 runs (149 atoms): 188 to 839 s each on 8 vCPUs (AMD EPYC, Intel Xeon).", "HSE06 relaxation and single point, in our DFT code, 3 runs (149 atoms): 435 to 725 s each on 16 vCPUs (AMD EPYC, Intel Xeon).", "the whole cell's rough r²SCAN force constants, by finite differences, in our DFT code, 6 runs (149 atoms): 147 to 174 s each on one H100.", "single point with r²SCAN, then the RPA, in our DFT code, 3 runs (149 atoms): 80 to 84 s each on one H100.", "single points in HSE06, DD-PBE0, HISS, with the search for lower states, in our DFT code, 2 runs (149 atoms): 44 to 172 s each on one H100.", "HSE06 saddle search and single point, in our DFT code (149 atoms): 37 s on one H100.", "HSE06 relaxation and single point, in our DFT code (149 atoms): 22 s on one H100."]}